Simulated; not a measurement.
{"formula": "Pt2CuGe4", "space_group": "R-3m", "property": "Bader charges", "method": {"name": "r²SCAN, with Bader's analysis of the density", "program": "our DFT code", "known_error": "In our tests on over 100 crystals, our DFT code's and VASP's mean charges of an element differed by 0.01 e in the median, and by about 0.3 e at most, in perchlorates, where our DFT code's match a calculation with all the electrons."}, "notes": ["Sites are numbered by element in the order of the structure's list, and are given only where an element's atoms differ by 0.05 e or more.", "A Bader charge is not an oxidation state: in a salt it's usually smaller, and in an alloy it also counts how the atoms share the space.", "Our own script averages the atoms' charges, and gives any maximum of the density on a bond between two like atoms of a non-metal or metalloid to those atoms.", "Electrons between the atoms, as in an electride, count as an atom's unless the density has a maximum there.", "The values leave out spin–orbit coupling."], "structure": {"cell": {"a": 4.017, "c": 25.875}, "sites": [["Pt", "6c", 0, 0, 0.0981], ["Cu", "3a", 0, 0, 0], ["Ge", "6c", 0, 0, 0.1991], ["Ge", "6c", 0, 0, 0.3809]], "relaxed_in": "r²SCAN", "starting_structure": "a guess, made by putting other elements into a known structure and scaling its cell"}, "values": {"mean_charges_e": {"Pt": -0.96, "Cu": 0.11, "Ge": 0.45}, "charges_of_unlike_sites_e": {"Ge1": 0.6, "Ge2": 0.3}, "mean_basin_volumes_Å3": {"Pt": 21.1, "Cu": 13.0, "Ge": 16.3}}, "ground_state": {"method": "r²SCAN", "program": "our DFT code", "energy_above_hull_meV_per_atom": 82, "magnetic_order": "none"}, "run_times": {"this_property": ["Our DFT code, r²SCAN single point with Bader charges (7 atoms, 800 k-points): 28 s on 4 vCPUs (Intel Xeon)."]}}